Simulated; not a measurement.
{"material": "Pm-3m CsBr(100) on I-4 Cu₂ZnGeTe₄(001)", "family": "junctions of semiconductors and insulators", "design": {"substrate": "Cu2ZnGeTe4", "film": "CsBr", "fit": 1}, "method": "One abrupt interface between two stoichiometric slabs in vacuum, at 0 K, with the film strained to the substrate. Indices are on the axes of each space group's standard setting. Each crystal was relaxed beforehand in r²SCAN+rVV10 in VASP. The learned potential PET-MAD ranked its faces and endings, and with D3 chose the arrangement, and but for magnetic metals and some other magnets set the film's thinning and inner displacements and each slab's far face, which DFT holds as they are. r²SCAN+rVV10 in our DFT code (PAW, 480 eV, dipole correction) relaxed up to 6 Å on each side of the interface, and the same atoms of each slab alone, for up to three pairs of endings. The values are those of the pair with the highest work of separation less the cost of its two cuts, which is the potential's less what the bare slabs gain in DFT. Band edges are those of the unstrained bulk crystals in HSE06, plus any spin–orbit shift from r²SCAN in VASP, lined up by the atoms' potentials in each slab's middle, and followed to the interface along any field there.", "check_against_measurements": {"summary": "The valence offsets were compared with published measurements on 103 pairs, whatever face was measured, and the conduction offsets on 40, many of them derived from measured gaps. They were 0.91 and 0.93 eV off (root mean square). Half of the valence offsets were within 0.38 eV, but 19 missed by over 1 eV, and the worst by 3.9 eV. Sorted afterwards, those with a face that is said to be made neutral by a partly filled plane, or with a warning of a field, did no better than predicting no change, and those with a gap of over 6 eV were about 1.2 eV off. The work and the dipole are unchecked. About a fifth of the library was added after this comparison: most of its magnets, ordered alloys and semimetals, every crystal of over 24 atoms, and those with Pr, Nd or a noble gas.", "properties": {"valence offset": {"bar": "missed, with a mean error in a change of 0.92 eV, against a bar of 0.35 and 1.76 for predicting no change", "least_change_taken_as_resolved": "0.95 eV"}, "conduction offset": {"bar": "missed, with a mean error in a change of 0.70 eV, against a bar of 0.35 and 1.42 for predicting no change", "least_change_taken_as_resolved": "0.95 eV"}}}, "warnings": ["Spin–orbit coupling may close or invert Cu₂ZnGeTe₄'s gap, which these edges don't allow for, so they may be out by a few tenths of an eV.", "Nothing tests how far the two crystals would react in time, or whether this interface could be grown. Other faces, endings or oxygen contents can give very different values."], "caution": "Some of these results are doubtful; see the notes after them.", "substrate": {"formula": "Cu2ZnGeTe4", "space_group": "I-4", "lattice_lengths_A": [5.994, 5.994, 11.93], "face": "(001)", "cells_in_the_ending": 2, "outer_planes_before_relaxing": "CuGe, Te₄ at 1.5 Å, Cu₂Zn₂ at 3.0 Å", "on_the_relaxed_bare_face": "each element's outermost atom lies at a depth of 0.0 Å for Ge, 0.2 Å for Te, 0.4 Å for Cu and 1.7 Å for Zn", "hse06_gap_eV": 0.39, "r2scan_rvv10_gap_without_spin_orbit_coupling_eV": 0.04, "spin_orbit_coupling_included": true, "bare_ionisation_energy_eV": 5.48, "bare_electron_affinity_eV": 5.09}, "film": {"formula": "CsBr", "space_group": "Pm-3m", "lattice_lengths_A": [4.271, 4.271, 4.271], "face": "(100)", "cells_in_the_ending": 2, "outer_planes_before_relaxing": "Cs, Br₂ at 2.1 Å", "on_the_relaxed_bare_face": "each element's outermost atom lies at a depth of 0.0 Å for Cs and 1.7 Å for Br", "note": "The lattice lengths are the unstrained crystal's, and the bare levels the strained film's.", "hse06_gap_eV": 5.57, "r2scan_rvv10_gap_without_spin_orbit_coupling_eV": 5.26, "spin_orbit_coupling_included": true, "bare_ionisation_energy_eV": 4.26, "bare_electron_affinity_eV": -1.3}, "fit": "4 cells of CsBr(100) on 2 of Cu₂ZnGeTe₄(001), with [010] along [110], in 71.9 Å² and 104 atoms; the film is strained by −0.8% and −0.8% in the plane and +0.4% along its normal", "values": {"valence_offset_eV": -0.31, "conduction_offset_eV": 4.87, "work_of_separation_J_per_m2": 0.24, "shortest_distance_across_A": 3.93, "interface_dipole_eV": -1.53, "alignment": "straddling (type I), with the lower conduction edge in Cu₂ZnGeTe₄ and the higher valence edge in Cu₂ZnGeTe₄"}, "standard_errors": {}, "definitions": {"valence_offset_eV": "The film's valence edge less the substrate's.", "conduction_offset_eV": "The film's conduction edge less the substrate's.", "work_of_separation_J_per_m2": "The energy to part the interface into two relaxed slabs, with the film still strained.", "shortest_distance_across_A": "The shortest distance between an atom of the substrate and one of the film.", "interface_dipole_eV": "How far joining raises the film's levels against the substrate's, from where a common vacuum level puts them."}, "search": ["the learned potential PET-MAD, with D3's dispersion, relaxed 32 placings of 2 pairs of endings, and has a work of separation of 0.37 J/m² for this one", "Cu₂ZnGeTe₄(001) is made neutral by a partly filled outer plane, and ends, before relaxing and in 2 cells of its face, in CuGe, Te₄ at 1.5 Å, Cu₂Zn₂ at 3.0 Å", "CsBr(100) is made neutral by a partly filled outer plane, and ends, before relaxing and in 2 cells of its face, in Cs, Br₂ at 2.1 Å"], "other_endings": [], "bonding": "shortest distance across 3.93 Å (Cs–Te, the film's atom first); contacts within 1.17 times their covalent radii and 0.7 Å of both atoms' shortest: Cs–Te 11.1 per nm² at 3.93–4.25 Å, Cs–Cu 1.4 per nm² at 4.01 Å, Cs–Ge 1.4 per nm² at 4.18 Å", "structure": {"cell_A": [[5.994, 5.994, 0.0], [-5.994, 5.994, 0.0], [0.0, 0.0, 60.48]], "symbols": "Cu Ge Te Te Te Te Cu Zn Cu Zn Te Te Te Te Cu Ge Cu Ge Te Te Te Te Cu Zn Cu Zn Te Te Te Te Cu Ge Cu Ge Te Te Te Te Cu Zn Cu Zn Te Te Te Te Cu Ge Cu Ge Te Te Te Te Cu Zn Cu Zn Te Te Te Te Cu Ge Cs Br Br Cs Cs Br Br Cs Cs Br Br Cs Cs Br Br Cs Cs Br Br Cs Cs Br Br Cs Cs Br Br Cs Cs Br Br Cs Cs Br Br Cs Cs Br Br Cs", "substrate_atoms": 64, "positions_from_the_learned_potential_A": [[3.64, 6.53, 8.94], [1.37, 9.97, 7.82], [1.09, 2.09, 8.14], [-1.35, 10.32, 8.12], [1.43, 7.29, 7.93], [-1.07, 3.93, 8.15], [2.97, 3.02, 9.64], [0.06, 0.18, 9.63], [2.91, 8.94, 9.56], [-0.08, 5.89, 9.65], [-1.58, 1.62, 11.22], [1.46, 10.46, 11.1], [-1.52, 7.54, 11.09], [1.53, 4.44, 11.19], [0.0, 3.0, 12.67], [-3.0, 5.99, 12.67], [0.0, 8.99, 12.67], [3.0, 5.99, 12.67], [-1.43, 10.49, 14.17], [1.43, 1.49, 14.17], [-1.43, 4.5, 14.17], [1.43, 7.49, 14.17], [-0.0, 0.0, 15.65], [-3.0, 8.99, 15.65], [0.0, 5.99, 15.65], [-3.0, 3.0, 15.65], [1.49, 4.56, 17.12], [-1.49, 7.43, 17.12], [-4.5, 4.56, 17.12], [4.5, 7.43, 17.12], [3.0, 5.99, 18.63], [-0.0, 8.99, 18.63], [-3.0, 5.99, 18.63], [-0.0, 3.0, 18.63], [-4.43, 7.5, 20.14], [4.43, 4.49, 20.14], [1.56, 7.5, 20.14], [-1.56, 4.49, 20.14], [-3.0, 8.99, 21.61], [-0.0, 0.0, 21.61], [3.0, 8.99, 21.61], [0.0, 5.99, 21.61], [-1.5, 1.56, 23.09], [1.5, 10.42, 23.09], [-1.5, 7.56, 23.09], [1.5, 4.43, 23.09], [0.0, 3.0, 24.6], [-3.0, 5.99, 24.6], [0.0, 8.99, 24.6], [3.0, 5.99, 24.6], [-1.39, 10.53, 26.09], [1.47, 1.53, 26.07], [-1.51, 4.42, 26.07], [1.33, 7.39, 26.09], [-5.87, 5.99, 27.58], [-2.9, 8.93, 27.6], [-0.1, 5.86, 27.69], [2.86, 8.89, 27.63], [1.71, 4.6, 29.08], [-1.2, 7.74, 29.1], [1.37, 10.4, 29.12], [-1.37, 1.52, 29.0], [-2.41, 5.55, 28.9], [-0.74, 4.0, 29.69], [-1.19, 4.51, 52.66], [-1.19, 7.51, 50.88], [1.81, 4.52, 50.88], [-1.19, 4.52, 48.6], [-4.19, 7.52, 48.83], [-1.19, 7.52, 46.57], [1.81, 4.52, 46.57], [-1.19, 4.52, 44.42], [-4.19, 7.52, 44.42], [-1.19, 7.52, 42.28], [1.81, 4.52, 42.28], [-1.19, 4.52, 40.13], [-4.19, 7.52, 40.13], [-1.19, 7.52, 37.99], [1.81, 4.52, 37.99], [-1.19, 4.51, 35.59], [-4.2, 7.51, 35.8], [-1.2, 7.5, 33.71], [1.8, 4.5, 33.66], [-4.17, 7.45, 31.8], [-1.19, 10.5, 52.66], [-1.19, 1.52, 50.88], [-4.19, 4.52, 50.88], [-1.19, 10.51, 48.6], [1.81, 7.52, 48.83], [-1.19, 1.52, 46.57], [-4.19, 4.52, 46.57], [-1.19, 10.51, 44.42], [1.81, 7.52, 44.42], [-1.19, 1.52, 42.28], [-4.19, 4.52, 42.28], [-1.19, 10.51, 40.13], [1.81, 7.52, 40.13], [-1.19, 1.52, 37.99], [-4.19, 4.52, 37.99], [-1.2, 10.51, 35.54], [1.81, 7.51, 35.8], [-1.19, 1.53, 33.66], [-4.18, 4.5, 33.72], [1.78, 7.5, 31.82]], "relaxed_positions_A": [[3.64, 6.53, 8.94], [1.37, 9.97, 7.82], [1.09, 2.09, 8.14], [-1.35, 10.32, 8.12], [1.43, 7.29, 7.93], [-1.07, 3.93, 8.15], [2.97, 3.02, 9.64], [0.06, 0.18, 9.63], [2.91, 8.94, 9.56], [-0.08, 5.89, 9.65], [-1.58, 1.62, 11.22], [1.46, 10.46, 11.1], [-1.52, 7.54, 11.09], [1.53, 4.44, 11.19], [0.0, 3.0, 12.67], [-3.0, 5.99, 12.67], [0.0, 8.99, 12.67], [3.0, 5.99, 12.67], [-1.43, 10.49, 14.17], [1.43, 1.49, 14.17], [-1.43, 4.5, 14.17], [1.43, 7.49, 14.17], [0.0, 0.0, 15.65], [-3.0, 8.99, 15.65], [0.0, 5.99, 15.65], [-3.0, 3.0, 15.65], [1.49, 4.56, 17.12], [-1.49, 7.43, 17.12], [-4.5, 4.56, 17.12], [4.5, 7.43, 17.12], [3.0, 5.99, 18.63], [0.0, 8.99, 18.63], [-3.0, 5.99, 18.63], [0.0, 3.0, 18.63], [-4.43, 7.5, 20.14], [4.43, 4.49, 20.14], [1.56, 7.5, 20.14], [-1.56, 4.49, 20.14], [-3.0, 8.99, 21.61], [0.0, 0.0, 21.61], [3.0, 8.99, 21.61], [0.0, 5.99, 21.61], [-1.5, 1.56, 23.09], [1.5, 10.42, 23.09], [-1.5, 7.56, 23.09], [1.5, 4.43, 23.09], [0.0, 3.0, 24.6], [-3.0, 5.99, 24.6], [0.0, 8.99, 24.6], [3.0, 5.99, 24.6], [-1.39, 10.53, 26.12], [1.46, 1.53, 26.08], [-1.52, 4.41, 26.08], [1.32, 7.39, 26.09], [-5.77, 5.92, 27.61], [-2.91, 8.9, 27.64], [-0.07, 5.87, 27.65], [2.86, 8.84, 27.64], [1.7, 4.61, 29.11], [-1.18, 7.72, 29.12], [1.42, 10.35, 29.17], [-1.34, 1.48, 28.99], [-2.36, 5.52, 28.78], [-0.74, 3.95, 29.69], [-1.2, 4.49, 52.56], [-1.2, 7.49, 50.77], [1.8, 4.5, 50.77], [-1.2, 4.5, 48.49], [-4.19, 7.5, 48.73], [-1.2, 7.5, 46.46], [1.8, 4.5, 46.46], [-1.2, 4.5, 44.31], [-4.19, 7.5, 44.31], [-1.2, 7.5, 42.17], [1.8, 4.5, 42.17], [-1.2, 4.5, 40.02], [-4.19, 7.5, 40.02], [-1.2, 7.5, 37.88], [1.8, 4.5, 37.88], [-1.19, 4.5, 35.61], [-4.2, 7.5, 35.83], [-1.2, 7.49, 33.65], [1.78, 4.47, 33.58], [-4.16, 7.43, 31.81], [-1.2, 10.49, 52.56], [-1.2, 1.5, 50.77], [-4.19, 4.5, 50.77], [-1.2, 10.5, 48.49], [1.8, 7.5, 48.73], [-1.2, 1.51, 46.46], [-4.19, 4.5, 46.46], [-1.2, 10.5, 44.31], [1.8, 7.5, 44.31], [-1.2, 1.51, 42.17], [-4.19, 4.5, 42.17], [-1.2, 10.5, 40.02], [1.8, 7.5, 40.02], [-1.2, 1.51, 37.88], [-4.19, 4.5, 37.88], [-1.21, 10.51, 35.58], [1.8, 7.5, 35.83], [-1.18, 1.53, 33.56], [-4.19, 4.49, 33.66], [1.78, 7.5, 31.86]], "largest_force_eV_per_A": 0.026}, "notes_on_the_results": {"known_limit": "Our DFT code often warns that a k-mesh, which is shifted off Γ, lacks the crystal's symmetry. For 107 bulk crystals with that warning, the HSE06 gaps were within 0.1 eV of VASP's. Its effect on the slabs is untested. ", "warnings": ["The slab of Cu₂ZnGeTe₄ carries a field, by which its levels are put 0.12 eV higher at the interface than in its middle. The values are less sure for that.", "Cu₂ZnGeTe₄'s bare levels, and so the dipole, are those of its partly filled plane, and may be far from a real surface's. So may the line-up, where the crystals hardly bond.", "CsBr's bare levels, and so the dipole, are those of its partly filled plane, and may be far from a real surface's. So may the line-up, where the crystals hardly bond.", "The joined cell has next to no gap in r²SCAN, so the offsets depend on how the states there are filled.", "The joined cell has rearranged, moving an atom of Cu in Cu₂ZnGeTe₄ by 2.0 Å, and another search could end elsewhere.", "Alone, the slab of Cu₂ZnGeTe₄ has rearranged, moving an atom of Cu by 1.8 Å. Its bare levels are that slab's, and the work is measured against it."]}, "run_times": ["structure search with the learned potential PET-MAD and D3 (104 atoms): 172 s on 16 vCPUs (AMD EPYC).", "r²SCAN+rVV10 potentials and edges of a bulk crystal in our DFT code, 2 runs (2 to 8 atoms): 4 to 10 s each on 16 vCPUs (AMD EPYC, Intel Xeon).", "HSE06 band edges of a bulk crystal in our DFT code, 2 runs (2 to 8 atoms): 6 to 16 s each on 16 vCPUs (AMD EPYC).", "r²SCAN+rVV10 relaxation of a slab in our DFT code, 3 runs (40 to 104 atoms): 46 to 448 s each on 16 vCPUs (AMD EPYC).", "r²SCAN+rVV10 single point of a slab in our DFT code, 3 runs (40 to 104 atoms): 59 to 408 s each on 16 vCPUs (AMD EPYC, Intel Xeon)."]}